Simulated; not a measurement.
{"reaction": "Ti(N(CH3)2)4 + cyclo[CH2SiH2CH2SiH2] → Ti(CH2SiH2CH2SiH2N(CH3)2)(N(CH3)2)3", "site": "cyclo[CH2SiH2CH2SiH2] stands for a carbosilane ring of two Si. The surface is a low-k SiOCH.", "what": "Exchange, which opens the ring. It breaks Ti–N and Si–C, and makes Ti–C and Si–N.", "about": "In area-selective deposition, unwanted growth often starts at a few sites or flaws of the surface that should stay bare. This is one first reaction at such a site, of a precursor, a fragment of one, an inhibitor, a co-reactant or a by-product. The second reactant is a small molecule that stands for one site of a surface, and its other groups only cap the bonds that would go on into the solid. It's free in the gas, so it lacks the solid's stiffness, crowding and neighbouring sites, and a cap that bends round and binds can set a value or a trend. Each molecule is taken as a monomer, though some dimerise, as many of Al's do. The entropies and rates are those of two free molecules, so they don't give a chance of sticking to a surface. The reaction was listed by rule, so the same pair may react faster in another way, and its molecules may never have been made. A complex may be held by a cap, and needn't be the lowest. Formulas show which atoms were joined at the start, and no multiple bonds.", "method": {"program": "PySCF 2.15.1, in Gaussian basis sets with density fitting. Elements beyond Kr have scalar-relativistic core potentials, and lighter ones no relativity.", "search": "The learned potential OrbMol-v2 searched each molecule's shapes, conformers and spins. It sought the path from random guesses with the bonds half made, and by drawing the free molecules together, and followed each saddle down on both sides. Isomers of one complex are taken to interconvert freely.", "structures": "The lowest few forms of each molecule and the lowest path's saddles were relaxed in ωB97X-D3(BJ), in def2-TZVP with def2-SVP on C and H. So were that path's intermediates, and the reactants' complex and the deepest one where the potential binds them by over 34 kJ/mol, in one whole spin. That functional also gave the harmonic vibrations (by finite differences), the dipoles, the Mayer bond orders and the Hirshfeld charges, whose free atoms are spherical, spin-restricted Hartree–Fock ones.", "energies": "Single points on those structures in def2-TZVPD, with no counterpoise correction. ωB97M-V is the main method, and each molecule has the spin that is lowest in it. Open shells are unrestricted, and so is a singlet saddle, pair's complex or molecule with a partly filled d shell, where ωB97X-D3(BJ) finds that lower. Those states were tested for stability only in that functional, from which the others start. The d⁰ molecules of Cr, Ru and Os were tested too, unless a doubt says otherwise, but are taken as open shells only where all four functionals prefer that by 8 kJ/mol or more, since exact exchange favours it. Other singlet molecules are restricted and untested. r²SCAN has no exact exchange, and usually puts barriers too low. Spin–orbit coupling is left out, but for the levels of free O, OH and halogen atoms, which are from separate first-order PBE0 runs in our DFT code.", "thermal_terms": "Ideal gases at 1 bar, of rigid rotors with unscaled harmonic vibrations, each in one conformer. The entropy of modes under about 100 cm⁻¹ is damped by Grimme's formula. All the methods share these terms.", "rates": "Transition-state theory from the free reactants over each saddle, with Eckart's tunnelling. That is in series with their meeting, as hard spheres 5 Å across, and with the products' parting, by detailed balance with such a meeting (or for a single product, with its falling apart at kT/h). They're forward rates, in the limit of high pressure, with any complex in a steady state. An error of 10 kJ/mol changes one eightfold at 300 °C. The shared entropies' error can be tenfold too, and isn't in the spread."}, "known_errors": ["Against measurements on small molecules, ωB97M-V missed three of our five marks. Its reaction enthalpies are off by 7 kJ/mol on average (8%) in 27 cases with no transition metal, which passed, and by 20 (24%) in 14 with one, which missed. Its 16 rates of abstraction are off threefold on average, which passed. Its 12 other rates are off twentyfold, and their changes between like cases by 106%, which missed. The worst are its only two of transition metals: Ti(NMe2)4 with NH3 is ten million times too slow, for no known reason, and Fe(CO)4 with H2, which changes spin, 20,000 times too fast. Its 20 activation energies are off by 7 kJ/mol (42%), which missed. In that order CCSD(T), which lacks that Ti case, is off by 6%, 16%, elevenfold, eightfold and 21%. Four more cases have no calculated rate. Nearly all the rates are of silanes and germanes, and none is of Mo, W, Ru, Rh or Ir, nor of an exchange between centres, a silylation, an addition to an oxo or a transfer of O.", "In 47 random cases with a rate, most of them small, a separate search from other random starts gave one over ten times higher in 1 (2%), by 300,000 times, and over ten times lower in 2.", "DFT refines only the potential's lowest saddle for a stage, unless that fails. ", "No site's model was checked against a measurement on a surface. So a small difference between two sites may be chance."], "molecules": {"Ti(N(CH3)2)4": {"spin": "singlet", "reacting_bonds": ["Ti–N 1.90 Å, order 0.96"], "dipole_D": 0.0, "symmetry_number": 2}, "cyclo[CH2SiH2CH2SiH2]": {"spin": "singlet", "reacting_bonds": ["Si–C 1.89 Å, order 1.03"], "charges_e": ["Si +0.34"], "dipole_D": 0.4, "symmetry_number": 2}, "Ti(CH2SiH2CH2SiH2N(CH3)2)(N(CH3)2)3": {"spin": "singlet", "reacting_bonds": ["Ti–C 2.11 Å, order 0.97", "Si–N 1.73 Å, order 1.05"], "dipole_D": 1.88, "symmetry_number": 1}}, "the_parted_bond_in_the_product": "Ti–N 5.05 Å, order 0.00", "reaction_enthalpy_at_298_K_kJ_mol": {"ωB97M-V": -67.8, "PW6B95-D3(BJ)": -62.7, "PBE0-D3(BJ)": -61.2, "r²SCAN-D4": -57.5, "range": "10.3 kJ/mol, 17% of their mean size", "signs": "agree"}, "of_which_zero_point_kJ_mol": 8.4, "reaction_entropy_at_298_K_J_mol_K": -175.3, "ωB97M-V_reaction_free_energy_at_1_bar_kJ_mol": {"100 °C": -1.9, "200 °C": 16.2, "300 °C": 34.2, "400 °C": 52.1}, "paths": [{"whole_spin": "singlet", "tries": 248, "path": "The lowest found. A lower one may exist.", "stages": [{"saddle_between": "the reactants' complex and the product, by descents on the potential, whose saddle is like this one", "imaginary_mode_cm-1": "155i", "enthalpy_over_the_free_reactants_at_298_K_kJ_mol": {"ωB97M-V": 61.7, "PW6B95-D3(BJ)": 45.5, "PBE0-D3(BJ)": 60.5, "r²SCAN-D4": 65.5, "range": "20.0 kJ/mol, 34% of their mean size", "signs": "agree"}, "of_which_zero_point_kJ_mol": 15.7, "entropy_at_298_K_J_mol_K": -234.9, "parting": ["Ti–N 2.18 Å, order 0.40", "Si–C 2.13 Å, order 0.62"], "forming": ["Ti–C 2.49 Å, order 0.39", "Si–N 1.89 Å, order 0.71"], "other_bonds_between_the_two": ["Ti–Si 2.75 Å, order 0.25", "Ti–H 2.29 Å, order 0.15"], "charge_on_the_first_reactants_atoms_e": 0.13, "structure_Å": "Ti 0.00 0.00 0.00; C 1.69 -2.17 1.21; H 2.60 -2.59 0.74; H 2.01 -1.33 1.84; H 1.28 -2.95 1.88; N 0.74 -1.74 0.21; C 0.33 -2.85 -0.63; H -0.30 -2.49 -1.46; H 1.21 -3.37 -1.06; H -0.25 -3.60 -0.07; C -0.78 0.09 -3.00; H -0.75 -0.88 -3.55; H -0.55 0.88 -3.74; H -1.81 0.24 -2.66; N 0.16 0.10 -1.90; C 1.51 -0.19 -2.36; H 1.57 -1.18 -2.84; H 2.22 -0.19 -1.51; H 1.85 0.57 -3.09; C 1.66 1.24 2.11; H 1.19 0.42 2.67; H 1.37 2.19 2.59; H 2.76 1.14 2.22; N 1.26 1.21 0.72; C 1.85 2.29 -0.05; H 1.57 3.28 0.38; H 1.50 2.26 -1.09; H 2.96 2.23 -0.05; C -1.43 -1.51 2.32; H -1.44 -2.32 1.58; H -0.52 -1.61 2.93; H -2.31 -1.61 2.96; N -1.43 -0.20 1.64; C -1.60 0.84 2.65; H -2.60 0.78 3.11; H -1.48 1.84 2.22; H -0.86 0.72 3.46; C -1.80 1.71 -0.24; H -1.02 2.28 0.29; H -1.58 1.77 -1.32; Si -3.53 2.37 -0.13; H -3.91 2.70 1.27; H -3.83 3.57 -0.97; C -4.20 0.72 -0.64; H -4.05 0.61 -1.73; H -5.21 0.38 -0.36; Si -2.73 -0.13 0.27; H -3.58 -1.10 1.08; H -1.94 -1.04 -0.65"}]}], "rates": {"°C": [100, 200, 300, 400], "log10_rate_constant_cm3_per_molecule_and_s": {"ωB97M-V": [-27.2, -25.0, -23.6, -22.5], "PW6B95-D3(BJ)": [-24.9, -23.3, -22.1, -21.3], "PBE0-D3(BJ)": [-27.0, -24.9, -23.5, -22.4], "r²SCAN-D4": [-27.7, -25.5, -23.9, -22.8], "range": [2.8, 2.2, 1.8, 1.5]}, "ωB97M-V_log10_chance_per_collision": [-17.6, -15.5, -14.1, -13.1], "ωB97M-V_limited_at_300_°C_by": "a saddle", "ωB97M-V_tunnelling_factor_at_the_highest_saddle": [1.0, 1.0, 1.0, 1.0]}, "doubts": ["Some of these results are doubtful; see the notes after them."], "notes_on_the_results": {"doubts": ["The highest saddle is also held by another of the model's groups (Ti–H 2.29 Å, order 0.15). Unless that is a neighbouring group of the site itself, a surface may not offer it, so the saddle may lie too low."]}, "run_times": ["search over shapes, conformers and spins, with the learned potential OrbMol-v2, 2 runs (37 to 49 atoms): 112 to 324 s each on 16 vCPUs (AMD EPYC, Intel Xeon).", "ωB97X-D3(BJ) relaxations and vibrations, and single points in four functionals, in PySCF (37 atoms): 5,897 s on 16 vCPUs (Intel Xeon).", "search over shapes, conformers and spins, with the learned potential OrbMol-v2 (12 atoms): 24 s on 4 vCPUs (AMD EPYC).", "ωB97X-D3(BJ) relaxations and vibrations, and single points in four functionals, in PySCF (12 atoms): 348 s on 4 vCPUs (AMD EPYC).", "ωB97X-D3(BJ) relaxations and vibrations, and single points in four functionals, in PySCF (49 atoms): 16,103 s on 32 vCPUs (Intel Xeon).", "search for a reaction's path, with the learned potential OrbMol-v2 (49 atoms): 4,710 s on 16 vCPUs (AMD EPYC).", "ωB97X-D3(BJ) saddle search and vibrations, and single points in four functionals, in PySCF (49 atoms): 13,849 s on 32 vCPUs (AMD EPYC).", "search for a reaction's path, with the learned potential OrbMol-v2 (49 atoms): 4,654 s on 32 vCPUs (AMD EPYC)."]}